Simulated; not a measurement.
{"film": "amorphous In–W oxide (In:W = 5:1)", "defect": "an oxygen vacancy", "series": "Oxygen vacancies in amorphous In–W oxide (In:W = 5:1), from site to site", "method": "Plane-wave PAW DFT in our DFT code, at the one k-point (¼, ¼, ¼) and at the film's own fixed lattice. r²SCAN found the structures, with the middle of a smooth cutoff at 330 eV in the searches and then at 540 eV. HSE06, DD-PBE0 and HISS are single points at those structures, at 510 eV. DD-PBE0 has 1/ε∞ = 0.258 of exact exchange, by the film's calculated ε∞, and HISS is a double range-separated hybrid. An even number of electrons was relaxed without spin, and then tested for a lower magnetic state in r²SCAN, but in the hybrids' single points only at saddles with a narrow gap, and where W has about a fifth or more of r²SCAN's highest filled level. \"HSE06, relaxed\" is no single point, but has each structure converged again in HSE06. At each charge DFT relaxed starting structures about the site, and for a full shell that stayed there a learned potential proposed more. The lowest form at the site was taken, which needn't be the lowest in the cell. Where hops were searched, it then settled, step by step, into any lower minimum that it reaches with its electrons kept, either over less than 0.2 eV or, if that minimum is no hop away, by a way no higher than its lowest hop. Values are for the settled form unless they say otherwise. No search was made for single electrons on one or two W ions, which r²SCAN may not hold. A vacancy lies at that O site of the perfect film which is left over when all O are matched to those by the least movement, so it can move while trapped electrons stay on some of the same metals. An ionised one often settles at another site, and its main level then includes that move. Annealing, which wasn't done, would let an ionised one find lower sites and the glass close up further about it, and so raise its levels. Where no other start held two electrons, some moved metals or an O by 1 to 3 Å to make room for them, and how fast such a form arises is unknown. A hop moves an O or H by over 1.5 Å to another site, or changes what an H is bonded to. It keeps any trapped electrons at every minimum and saddle on its way, and in r²SCAN has a barrier back of at least 0.15 eV. Its barrier is r²SCAN's highest saddle over the start, with no zero-point energy or correction for images. Where it has several, those within 0.1 eV of that one were tested too, and some lower ones, as where its prefactor is large. Its rate adds the waiting time over any of them that lengthens the wait by a quarter or more in some method. An untested one may still be the slowest. A rate is along that one way, and counts no time in any minimum but the start. A hop's end may fall further. A single hop may be undone, so these aren't the activation energies of diffusion. Climbing-image nudged elastic bands (NEBs) ran towards the likeliest neighbouring minima. A saddle was sought at each hump, and any that converged was relaxed down both sides, until saddles, or NEBs with no hump, joined the two ends, or a few rounds had run. The lowest hops found are given, with each sort of end in turn. Rates are from harmonic transition-state theory with quantum modes and no thermal expansion, times Skodje and Truhlar's tunnelling factor for a parabolic barrier. A prefactor is one saddle's rate divided by exp(−barrier/kT), so it includes the zero-point energy, which the barrier leaves out. Every method's rate has r²SCAN's prefactor, in which any other mode within 15 cm⁻¹ of zero counts as 15. The modes are the whole cell's, at the lower cutoff. Structures and charges are r²SCAN's. A metal counts as bonded to O and to H within 2.65 and 2.45 Å for In and 2.55 and 2.25 Å for W. A bond to O is broken or made if it passes that by 0.15 Å on both sides. Coordinates are in Å from the O, the vacant site, the H or the middle of two H.", "film's_making": "The film is modelled by 6 cubic and periodic cells of 165 atoms, with no surface and no hydrogen of their own. They're fully oxidised (In at +3, W at +6), so no cation dopes them, and they have no carriers. A learned potential cooled each from a melt, at 30 K/ps from 1,900 to 700 K, at no pressure. Its cations began mixed at random, and cells so small can't show whether they would separate. r²SCAN relaxed the cells to zero pressure, though a cube keeps a shear stress, mostly of 1 to 2 GPa, and aged them: it put a vacancy (neutral, and +2) or a proton at each O, or a hydride beside each metal atom, relaxed, undid that and relaxed again, and kept forms that were over 0.04 eV lower with no O–O or metal–metal bond. A wider search can still find lower ones. A sputtered or ALD film isn't made so, and its structure may differ.", "known_errors": "A random sample of defects was repeated, across some tens of amorphous oxides of In or Sn with various other cations. At the same structures, 55 r²SCAN barriers differed in VASP by 0.04 eV (root mean square; 5% of their mean). Against the RPA at the same structures, 227 barriers differed by 14% of their mean in r²SCAN, 8% in HSE06, 7% in DD-PBE0 and 18% in HISS (root mean squares). On average r²SCAN's were 7% lower, and HISS's 7% higher. The following tests are of the same methods in amorphous In–Ga–Zn oxides, and not in this film. At 34 sites r²SCAN's search was repeated with twice the effort and another seed. Of their 50 lowest barriers, 37 stayed within 0.05 eV. The rest moved by a median of 24%, and three several-fold, mostly as the defect began in another form. At the full cutoff and with opposite finite differences, 12 hops' r²SCAN prefactors moved by 0.08 of a decade (root mean square; 20%), but the harmonic approximation itself wasn't tested. Converged again in cells eight times as large, in r²SCAN at the lower cutoff, 61 barriers moved by 0.10 eV (root mean square; 12% of their mean), and most where the defect rearranges the film widely. Nine more had saddles whose filled level lay over r²SCAN's conduction edge or within 0.3 eV of it, and at least four of those ionised. Even with their electrons kept at the defect, the nine fell by 25% on average (17% in HSE06 at those structures), and two by over 75%. ", "lab_check": "Nothing that this method gives for defects in this film has been checked against measurements. Against six measured amorphous oxides with Sn or Mg, HSE06's gaps were on average 31% too narrow, and HISS's and DD-PBE0's 12 and 15% off (root mean squares). What follows is of the same method in oxides of In, Ga and Zn alone. We found no measured barrier or rate that is known to be this defect's, so these values are unchecked. Models of films' anneals and transistors' drift that were built on like calculations have missed their tests against measurements.", "cell": {"atoms": "In50 W10 O105", "side_Å": 13.17, "film's_density_g/cm³": 6.73}, "site": "cell 5, site 61 (In3), an O that was chosen at random, apart from its cell's others", "charges": [{"charge": "+2", "start": {"vacant_O_site_in_the_perfect_film,_which_isn't_the_chosen_one": {"its_metals_(and_how_many_O_each_has)": "W at 2.07 Å (6 O), In at 2.14 Å (6 O), In at 2.32 Å (7 O), In at 2.34 Å (6 O)", "Bader_charge_e": -1.29, "electron's_potential_energy_over_the_mean_at_O_eV": 0.44}}, "search": "22 relaxations at neighbouring places, 21 NEBs and 23 saddles", "hops": [{"hop": "the vacancy moves", "saddles_on_the_way": 1, "film's_change": {"furthest_move": "O by 2.07 Å", "move_over_0.5_Å": "3 O", "bonds_broken": "1 In–O", "bonds_made": "1 In–O and 1 W–O"}, "saddle": {"its_unstable_mode_moves_most": "O", "moving_O's_metals": "In at 2.10 Å (5 O), In at 2.19 Å (6 O), In at 2.64 Å (6 O)", "atoms_within_3.5_Å_of_the_moving_O_xyz": "O 0.00 0.00 0.00; In -0.38 -2.05 -0.17; In -1.74 1.31 -0.26; In 1.26 1.87 1.37; O 1.87 1.74 -0.75; W 1.08 1.18 -2.33; O -0.52 1.90 -2.07; O -0.82 2.65 1.24; O -1.96 -2.20 1.18; O -3.06 -0.16 -1.01; O 2.42 -0.36 -2.18; In -1.84 -0.87 2.62; O -2.96 0.79 1.51", "imaginary_wavenumber_cm⁻¹": 83}, "end": {"metals_about_the_emptied_site": "In4"}, "end_over_the_start_eV": {"r²SCAN": -0.18, "HSE06": -0.34, "DD-PBE0": -0.36, "HISS": -0.56, "HSE06, relaxed": -0.33}, "barrier_eV": {"r²SCAN": 0.23, "HSE06": 0.24, "DD-PBE0": 0.24, "HISS": 0.23, "HSE06, relaxed": 0.24}, "barrier's_range_across_methods": {"eV": 0.0, "percent_of_their_mean": 2}, "repeats": [{"method": "Exact exchange with RPA correlation in our DFT code, on r²SCAN's orbitals, with a screening cutoff of 200 eV and at the same k-point and structures. The program warns of so coarse a mesh, but in one InGaZnO₄ cell a 2×2×2 one moved a level and two barriers by under 0.01 eV (about 1% of a barrier).", "barrier_eV": 0.19}], "zero-point_change_eV": -0.01, "rates": {"100 °C": {"prefactor_THz": 1.6, "log10_of_the_rate_per_second": {"r²SCAN": 9.0, "HSE06": 9.0, "DD-PBE0": 9.0, "HISS": 9.0, "HSE06, relaxed": 9.0}, "range_in_decades": 0.0}, "250 °C": {"prefactor_THz": 1.5, "log10_of_the_rate_per_second": {"r²SCAN": 9.9, "HSE06": 9.9, "DD-PBE0": 9.9, "HISS": 9.9, "HSE06, relaxed": 9.9}, "range_in_decades": 0.0}, "400 °C": {"prefactor_THz": 1.5, "log10_of_the_rate_per_second": {"r²SCAN": 10.4, "HSE06": 10.4, "DD-PBE0": 10.4, "HISS": 10.4, "HSE06, relaxed": 10.4}, "range_in_decades": 0.0}}}, {"hop": "the vacancy moves", "saddles_on_the_way": 1, "film's_change": {"furthest_move": "O by 2.33 Å", "move_over_0.5_Å": "3 O", "bonds_broken": "1 In–O", "bonds_made": "1 In–O and 1 W–O"}, "saddle": {"its_unstable_mode_moves_most": "O", "moving_O's_metals": "In at 2.04 Å (5 O), In at 2.06 Å (6 O), In at 2.47 Å (6 O)", "atoms_within_3.5_Å_of_the_moving_O_xyz": "O 0.00 0.00 0.00; In -0.04 -0.73 -1.91; In 0.71 1.78 0.75; In 1.73 -1.58 0.76; O 0.20 -2.52 -0.58; O -0.67 1.25 2.38; In -2.34 0.48 1.39; O 2.19 0.38 1.80; O 0.26 -1.91 2.20; O 1.88 2.15 -1.11; O 0.21 1.08 -3.03; In -1.18 -2.87 1.00; O -0.28 3.28 -0.37; O -1.93 -0.66 -2.75; In 0.73 -0.36 3.40", "imaginary_wavenumber_cm⁻¹": 126}, "end": {"metals_about_the_emptied_site": "In3"}, "end_over_the_start_eV": {"r²SCAN": -0.62, "HSE06": -0.63, "DD-PBE0": -0.63, "HISS": -0.69, "HSE06, relaxed": -0.61}, "barrier_eV": {"r²SCAN": 0.29, "HSE06": 0.29, "DD-PBE0": 0.29, "HISS": 0.3, "HSE06, relaxed": 0.3}, "barrier's_range_across_methods": {"eV": 0.02, "percent_of_their_mean": 7}, "zero-point_change_eV": -0.01, "rates": {"100 °C": {"prefactor_THz": 6.8, "log10_of_the_rate_per_second": {"r²SCAN": 9.0, "HSE06": 8.9, "DD-PBE0": 8.9, "HISS": 8.7, "HSE06, relaxed": 8.8}, "range_in_decades": 0.3}, "250 °C": {"prefactor_THz": 7.0, "log10_of_the_rate_per_second": {"r²SCAN": 10.1, "HSE06": 10.1, "DD-PBE0": 10.1, "HISS": 9.9, "HSE06, relaxed": 10.0}, "range_in_decades": 0.2}, "400 °C": {"prefactor_THz": 7.1, "log10_of_the_rate_per_second": {"r²SCAN": 10.7, "HSE06": 10.7, "DD-PBE0": 10.7, "HISS": 10.6, "HSE06, relaxed": 10.6}, "range_in_decades": 0.1}}}, {"hop": "the vacancy moves", "saddles_on_the_way": 1, "film's_change": {"furthest_move": "O by 2.68 Å", "move_over_0.5_Å": "3 O", "bonds_broken": "4 In–O", "bonds_made": "4 In–O"}, "saddle": {"its_unstable_mode_moves_most": "O", "moving_O's_metals": "W at 1.86 Å (5 O), In at 2.14 Å (6 O), In at 2.65 Å (6 O)", "atoms_within_3.5_Å_of_the_moving_O_xyz": "O 0.00 0.00 0.00; W -0.21 0.48 1.78; In -1.49 0.66 -1.39; O 1.39 -0.82 1.79; In 0.34 -2.53 0.69; O -0.94 2.05 1.50; O -0.66 -0.91 -2.51; O -1.49 -0.61 2.39; O 2.37 -1.18 -1.55; O -3.05 0.40 0.16; In 2.98 -0.77 0.35; O -1.92 -2.54 0.19; O 0.22 1.84 -2.71; In 1.94 0.63 -2.58; O 3.00 1.18 -0.65; O -1.75 2.73 -0.98", "imaginary_wavenumber_cm⁻¹": 95}, "end": {"metals_about_the_emptied_site": "InW"}, "end_over_the_start_eV": {"r²SCAN": 0.07, "HSE06": 0.07, "DD-PBE0": 0.07, "HISS": 0.07, "HSE06, relaxed": 0.08}, "barrier_eV": {"r²SCAN": 0.43, "HSE06": 0.43, "DD-PBE0": 0.43, "HISS": 0.44, "HSE06, relaxed": 0.45}, "barrier's_range_across_methods": {"eV": 0.03, "percent_of_their_mean": 6}, "zero-point_change_eV": 0.01, "rates": {"100 °C": {"prefactor_THz": 0.79, "log10_of_the_rate_per_second": {"r²SCAN": 6.1, "HSE06": 6.1, "DD-PBE0": 6.1, "HISS": 5.9, "HSE06, relaxed": 5.8}, "range_in_decades": 0.4}, "250 °C": {"prefactor_THz": 0.82, "log10_of_the_rate_per_second": {"r²SCAN": 7.7, "HSE06": 7.8, "DD-PBE0": 7.8, "HISS": 7.7, "HSE06, relaxed": 7.5}, "range_in_decades": 0.3}, "400 °C": {"prefactor_THz": 0.84, "log10_of_the_rate_per_second": {"r²SCAN": 8.7, "HSE06": 8.7, "DD-PBE0": 8.7, "HISS": 8.6, "HSE06, relaxed": 8.5}, "range_in_decades": 0.2}}}]}, {"charge": "0", "start": {"vacant_O_site_in_the_perfect_film": {"its_metals_(and_how_many_O_each_has)": "In at 2.08 Å (5 O), In at 2.09 Å (5 O), In at 2.17 Å (6 O)", "Bader_charge_e": -1.31, "electron's_potential_energy_over_the_mean_at_O_eV": 0.32}, "trapped_electrons": {"of_the_highest_filled_level": "In with 4 O has 18% (and gains 0.58 e), In with 4 O has 17% (and gains 0.55 e)", "closest_of_those_metals": "In–In at 2.88 Å, against 3.44 in the perfect film"}}, "search": "14 relaxations at neighbouring places, 14 NEBs and 15 saddles", "ionising": "It can give electrons to the conduction band. In r²SCAN the lowest such way found has its top 0.81 eV over the start. That is only an upper bound, and has no rate, since the band lies well over its true edge at this k-point. That way is lower than any hop that was found at this charge, so in r²SCAN it would probably ionise first.", "hops": [{"hop": "the vacancy moves", "saddles_on_the_way": 1, "film's_change": {"furthest_move": "O by 3.41 Å", "move_over_0.5_Å": "1 O", "bonds_broken": "3 In–O", "bonds_made": "2 In–O"}, "saddle": {"its_unstable_mode_moves_most": "O", "moving_O's_metals": "In at 2.03 Å (4 O), In at 2.25 Å (5 O), In at 2.36 Å (5 O), In at 2.37 Å (5 O)", "atoms_within_3.5_Å_of_the_moving_O_xyz": "O 0.00 0.00 0.00; In -1.24 -1.61 -0.06; In -0.81 2.07 0.34; In 1.57 -0.52 -1.69; In 1.14 -0.01 2.08; O 0.91 1.94 1.52; O 2.93 0.22 -0.28; O -2.96 -0.47 -0.26; O -0.53 -1.36 2.74; O -0.73 2.71 -1.62; O -0.41 -3.38 0.08; O 2.30 -2.44 -0.71; O -1.95 -1.95 -2.04; O 2.22 -1.71 1.98", "imaginary_wavenumber_cm⁻¹": 85}, "end": {"trapped_electrons": {"of_the_highest_filled_level": "In with 4 O has 25% (and gains 0.76 e), In with 4 O has 7% (and gains 0.21 e), In with 4 O has 7% (and gains 0.21 e)", "closest_of_those_metals": "In–In at 3.15 Å, against 3.52 in the perfect film"}, "metals_about_the_emptied_site": "In4"}, "end_over_the_start_eV": {"r²SCAN": -0.01, "HSE06": -0.03, "DD-PBE0": -0.02, "HISS": -0.05, "HSE06, relaxed": -0.02}, "barrier_eV": {"r²SCAN": 1.08, "HSE06": 1.27, "DD-PBE0": 1.37, "HISS": 1.67}, "barrier's_range_across_methods": {"eV": 0.59, "percent_of_their_mean": 44}, "zero-point_change_eV": -0.06, "rates": {"100 °C": {"prefactor_THz": 590.0, "log10_of_the_rate_per_second": {"DD-PBE0": -3.8}}, "250 °C": {"prefactor_THz": 520.0, "log10_of_the_rate_per_second": {"DD-PBE0": 1.5}}, "400 °C": {"prefactor_THz": 480.0, "log10_of_the_rate_per_second": {"DD-PBE0": 4.4}}}, "notes": ["At the saddle, in relaxed HSE06, the electrons lie in the conduction band, so there is no value.", "At the saddle, in r²SCAN, HSE06 and HISS, the highest filled level lies over the conduction edge or within 0.3 eV of it, so in a larger cell the band may take its electrons.", "At the saddle, the program warns of gap_may_close in relaxed HSE06."]}, {"hop": "the vacancy moves", "saddles_on_the_way": 1, "film's_change": {"furthest_move": "O by 2.41 Å", "move_over_0.5_Å": "1 O", "bonds_broken": "2 In–O", "bonds_made": "2 In–O"}, "saddle": {"its_unstable_mode_moves_most": "O", "moving_O's_metals": "In at 2.05 Å (5 O), In at 2.10 Å (5 O), In at 2.37 Å (5 O)", "atoms_within_3.5_Å_of_the_moving_O_xyz": "O 0.00 0.00 0.00; In -0.41 0.37 -1.98; In -0.41 0.90 1.85; In -0.41 -2.18 0.83; In 2.12 -1.78 -0.58; O -0.70 -1.15 2.68; O -2.53 -1.51 0.82; O -2.47 -0.40 -1.82; O 1.43 0.63 2.79; O 1.42 1.38 -2.70; O -1.53 -3.03 -0.84", "imaginary_wavenumber_cm⁻¹": 89}, "end": {"trapped_electrons": {"of_the_highest_filled_level": "In with 3 O has 24% (and gains 0.82 e), In with 5 O has 9% (and gains 0.28 e)", "closest_of_those_metals": "In–In at 3.08 Å, against 3.70 in the perfect film"}, "metals_about_the_emptied_site": "In3"}, "end_over_the_start_eV": {"r²SCAN": 0.1, "HSE06": 0.15, "DD-PBE0": 0.16, "HISS": 0.21}, "barrier_eV": {"r²SCAN": 1.28, "HSE06": 1.49, "DD-PBE0": 1.55, "HISS": 1.85, "HSE06, relaxed": 1.54}, "barrier's_range_across_methods": {"eV": 0.57, "percent_of_their_mean": 37}, "repeats": [{"method": "Exact exchange with RPA correlation in our DFT code, on r²SCAN's orbitals, with a screening cutoff of 200 eV and at the same k-point and structures. The program warns of so coarse a mesh, but in one InGaZnO₄ cell a 2×2×2 one moved a level and two barriers by under 0.01 eV (about 1% of a barrier).", "barrier_eV": 1.54}], "zero-point_change_eV": -0.06, "rates": {"100 °C": {"prefactor_THz": 99.0, "log10_of_the_rate_per_second": {"HSE06": -6.2, "DD-PBE0": -7.0, "HISS": -11.0, "HSE06, relaxed": -6.8}, "range_in_decades": 4.8}, "250 °C": {"prefactor_THz": 79.0, "log10_of_the_rate_per_second": {"HSE06": -0.5, "DD-PBE0": -1.1, "HISS": -3.9, "HSE06, relaxed": -0.9}, "range_in_decades": 3.4}, "400 °C": {"prefactor_THz": 71.0, "log10_of_the_rate_per_second": {"HSE06": 2.7, "DD-PBE0": 2.2, "HISS": 0.0, "HSE06, relaxed": 2.3}, "range_in_decades": 2.7}}, "notes": ["At the saddle, in r²SCAN, the highest filled level lies over the conduction edge or within 0.3 eV of it, so in a larger cell the band may take its electrons.", "At the end, relaxing in HSE06 led to another structure, with a move of 0.8 Å, so that has no value."]}], "notes": ["The search went on past any minimum in which its electrons stayed on the same two metals, or in the same lone pair of a Sn, Sb or Ge, and counted that as its own site."]}], "note_on_the_runs": "A run of rough relaxations has up to four, with the time of all and the steps of the longest.", "run_times": ["rough r²SCAN relaxations of a search, in our DFT code, 11 runs (164 atoms): 126 to 1,369 s each on 4 vCPUs (AMD EPYC, Intel Xeon).", "rough r²SCAN bands, with their saddles and descents, in our DFT code, 35 runs (164 atoms): 206 to 10,437 s each on 4 vCPUs (AMD EPYC, Intel Xeon).", "r²SCAN saddle search and single point, in our DFT code, 6 runs (164 atoms): 329 to 1,384 s each on 8 vCPUs (AMD EPYC, Intel Xeon).", "single points in HSE06, DD-PBE0, HISS, with the search for lower states, in our DFT code, 10 runs (164 atoms): 42 to 169 s each on one H100.", "HSE06 saddle search and single point, in our DFT code, 5 runs (164 atoms): 36 to 44 s each on one H100.", "r²SCAN relaxation and single point, in our DFT code, 5 runs (164 atoms): 250 to 732 s each on 8 vCPUs (AMD EPYC, Intel Xeon).", "HSE06 relaxation and single point, in our DFT code, 5 runs (164 atoms): 22 to 31 s each on one H100.", "the whole cell's rough r²SCAN force constants, by finite differences, in our DFT code, 7 runs (164 atoms): 163 to 190 s each on one H100.", "single point with r²SCAN, then the RPA, in our DFT code, 4 runs (164 atoms): 319 to 323 s each on one H100."]}